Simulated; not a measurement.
{"formula": "MgAu10", "space_group": "C2/m", "property": "Bader charges", "method": {"name": "r²SCAN, with Bader's analysis of the density", "program": "our DFT code", "known_error": "In our tests on over 100 crystals, our DFT code's and VASP's mean charges of an element differed by 0.01 e in the median, and by about 0.3 e at most, in perchlorates, where our DFT code's match a calculation with all the electrons."}, "notes": ["Sites are numbered by element in the order of the structure's list, and are given only where an element's atoms differ by 0.05 e or more.", "A Bader charge is not an oxidation state: in a salt it's usually smaller, and in an alloy it also counts how the atoms share the space.", "Our own script averages the atoms' charges, and gives any maximum of the density on a bond between two like atoms of a non-metal or metalloid to those atoms.", "Electrons between the atoms, as in an electride, count as an atom's unless the density has a maximum there.", "The values leave out spin–orbit coupling."], "structure": {"cell": {"a": 14.884, "b": 4.087, "c": 6.533, "beta": 105.04}, "sites": [["Mg", "2a", 0, 0, 0], ["Au", "4i", 0.0891, 0, 0.4439], ["Au", "4i", 0.1812, 0, 0.9116], ["Au", "4i", 0.2752, 0, 0.3683], ["Au", "4i", 0.3664, 0, 0.8239], ["Au", "4i", 0.454, 0, 0.2699]], "relaxed_in": "r²SCAN", "starting_structure": "a guess, made by putting other elements into another crystal's structure, and relaxing or resizing it with learned potentials"}, "values": {"mean_charges_e": {"Mg": 1.66, "Au": -0.17}, "charges_of_unlike_sites_e": {"Au1": -0.15, "Au2": -0.14, "Au3": -0.02, "Au4": -0.26, "Au5": -0.26}, "mean_basin_volumes_Å3": {"Mg": 5.5, "Au": 18.6}}, "ground_state": {"method": "r²SCAN", "program": "our DFT code", "energy_above_hull_meV_per_atom": 0, "magnetic_order": "none"}, "run_times": {"this_property": ["Our DFT code, r²SCAN single point with Bader charges (11 atoms, 450 k-points): 18 s on 16 vCPUs (AMD EPYC)."]}}